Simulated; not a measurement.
{"formula": "La6TcI10", "space_group": "P-1", "property": "orbital make-up of the electronic states", "method": {"name": "r²SCAN+rVV10, with Löwdin's projections of the states", "program": "our DFT code", "known_error": "In our tests on 61 crystals, our DFT code and VASP agreed within 0.05 eV on a centre and 1 point on a share nine times in ten, but another choice of orbitals often changes a share by 10 to 60% of itself, and typically moves a centre by 0.1 eV, or by 0.3 for an early metal's d and 0.7 for a metal's p."}, "notes": ["Our DFT code projects the states on free atoms' orbitals, made orthogonal by Löwdin's method, and our own script averages over energy, so counts and shares are approximate.", "A shell's centre is the mean energy of the middle 80% of its filled states, over all its element's atoms, and its marks are the means around their 10% and 90% points. Its count includes its share of the bonds, so a formally empty shell has one too.", "Energies are from the valence-band top, and states are counted down to −12 eV, or −17 for La 5d and I 5p. A shell may have gaps between its marks, so its centre is a mean and needn't be a level. Weight in a distant band can pull a mark far out, and the centre too.", "The shares of the highest filled and the lowest empty state are means over any states that are degenerate with them. Those within 0.3 eV can differ, since a flatter band nearby can outweigh that state.", "The rest of the states lies in shells that aren't named, such as most elements' outer s, or in no orbital, as between the atoms. Most metals' empty p shells aren't projected on, so their neighbours' counts and shares take in part of that weight.", "The d shell of La is wide enough to take in part of the neighbours' states, so its weight in the filled states can be too high.", "The f shell of La is empty in the free atom, so its count is mixed in from other states, and its weight in the filled states depends much on the projection.", "r²SCAN puts the empty f levels of La too low, so their share of the lowest empty states can be too high.", "These states are calculated without spin–orbit coupling, which would split I 5p.", "The remaining notes are on the crystal's structure and ground state.", "r²SCAN+rVV10 can choose the wrong magnetic order, or give one to a crystal that really has none."], "caution": "The crystal's structure or ground state is in some doubt; see the notes after the results.", "structure": {"cell": {"a": 8.004, "b": 9.991, "c": 10.017, "alpha": 108.56, "beta": 106.17, "gamma": 97.52}, "sites": [["La", "2i", 0.0231, 0.9086, 0.7053], ["La", "2i", 0.1145, 0.7537, 0.037], ["La", "2i", 0.3617, 0.1741, 0.1348], ["Tc", "1a", 0, 0, 0], ["I", "2i", 0.0904, 0.8146, 0.3691], ["I", "2i", 0.1967, 0.6346, 0.7248], ["I", "2i", 0.277, 0.4665, 0.0885], ["I", "2i", 0.3764, 0.2794, 0.4719], ["I", "2i", 0.4491, 0.0924, 0.8125]], "relaxed_in": "r²SCAN+rVV10", "starting_structure": "a guess, made by putting other elements into another crystal's structure, and relaxing or resizing it with learned potentials"}, "values": {"filled_shells": {"La 5d": {"electrons_per_atom": 2.0, "centre_eV": -2.66, "lower_mark_eV": null, "upper_mark_eV": -0.1}, "La 4f": {"electrons_per_atom": 0.2, "centre_eV": -2.01, "lower_mark_eV": -3.9, "upper_mark_eV": -0.3}, "Tc 4d": {"electrons_per_atom": 6.2, "centre_eV": -1.37, "lower_mark_eV": -1.9, "upper_mark_eV": -1.0}, "I 5p": {"electrons_per_atom": 5.3, "centre_eV": -3.77, "lower_mark_eV": -4.8, "upper_mark_eV": -2.9}}, "shares_within_0.3_eV_of_the_valence_band_top_percent": {"La 5d": 71, "I 5p": 7, "La 4f": 5, "the rest": 16}, "shares_within_0.3_eV_of_the_conduction_band_bottom_percent": {"La 5d": 72, "La 4f": 8, "I 5p": 7, "Tc 4d": 1, "the rest": 12}, "shares_of_the_highest_filled_state_percent": {"La 5d": 69, "I 5p": 9, "La 4f": 6, "the rest": 16}, "shares_of_the_lowest_empty_state_percent": {"La 5d": 76, "La 4f": 6, "I 5p": 6, "the rest": 12}}, "ground_state": {"method": "r²SCAN+rVV10", "program": "our DFT code", "energy_above_hull_meV_per_atom": 4, "magnetic_order": "antiferromagnetic"}, "notes_on_the_results": {"notes": ["Part of La 5d lies far down, among the s bands, which pull its lower mark down to −7.7 eV, so that isn't given as a value.", "The remaining notes are on the crystal's structure and ground state.", "The crystal's relaxation began in space group P1 with 17 atoms in the primitive cell, and ended within 0.03 Å of the higher symmetry of space group P-1.", "Where a spin is spread over several atoms, as here, the gap in r²SCAN+rVV10 was typically about half of HSE06's in our tests."]}, "run_times": {"this_property": ["Our DFT code, r²SCAN+rVV10 single point with density of states (34 atoms, 36 k-points, 160-point k-mesh for the density of states, spin-polarised): 67 min on 16 vCPUs (Intel Xeon)."]}}